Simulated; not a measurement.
{"material": "Fm-3m ThN(100) on I-42d AgAlTe₂(110)", "family": "metals on semiconductors and insulators", "design": {"substrate": "AgAlTe2", "film": "ThN", "fit": 1}, "method": "One abrupt interface between two stoichiometric slabs in vacuum, at 0 K, with the film strained to the substrate. Indices are on the axes of each space group's standard setting. Each crystal was relaxed beforehand in r²SCAN+rVV10 in VASP. The learned potential PET-MAD ranked its faces and endings, and with D3 chose the arrangement, and but for magnetic metals and some other magnets set the film's thinning and inner displacements and each slab's far face, which DFT holds as they are. r²SCAN+rVV10 in our DFT code (PAW, 480 eV, dipole correction) relaxed up to 6 Å on each side of the interface, and the same atoms of each slab alone, for up to three pairs of endings. The values are those of the pair with the highest work of separation less the cost of its two cuts, which is the potential's less what the bare slabs gain in DFT. Band edges are those of the unstrained bulk crystals in HSE06, plus any spin–orbit shift from r²SCAN in VASP, lined up by the atoms' potentials in each slab's middle, and followed to the interface along any field there.", "check_against_measurements": {"summary": "The barriers were compared with published measurements on 249 pairs, whatever face was measured and with a pair's two barriers related by its measured gap, and were 0.45 eV off for electrons and 0.53 for holes (root mean square), with the largest misses on wide gaps. Their differences between two substrates under one metal beat predicting none, though for electrons only narrowly without the gaps of over 5 eV, but those between two metals on one substrate didn't: they were 0.44 eV off against 0.38, though 70% of those measured at 0.2 eV or more had the right sign. The works were compared with those of 62 pairs, mostly from liquid drops on ceramics or glass and then raised by 28% (the median by which the solid metals' calculated surface energies exceed their liquids' measured surface tensions), and were 0.76 J/m² too high on average, most of all on nitrides, SiC and diamond, and their differences were worse than predicting none (1.04 against 0.54 J/m²). The dipole is unchecked. Where two metals' barriers were calculated to differ by 0.65 eV or more, the measured difference was typically a third of that, so a ranking of metals is the calculation's, and may not hold in real contacts. The 25 electron barriers that were calculated at 0.6 eV or less, with 1.5 eV or more for holes, were 0.5 eV too low on average. About a fifth of the library was added after this comparison: most of its magnets, ordered alloys and semimetals, every crystal of over 24 atoms, and those with Pr, Nd or a noble gas. Eleven electron barriers with those metals, seven of them Cr's, were then 0.77 eV off, or 0.43 without Cr on BN, which was 2.2 eV too low. Three more were stopped unfinished.", "properties": {"electron barrier": {"bar": "missed, with an error in a change of substrate of 0.63 eV, against a bar of 0.40 and 1.31 for predicting no change", "least_change_taken_as_resolved": "0.65 eV"}, "hole barrier": {"bar": "missed, with an error in a change of substrate of 0.80 eV, against a bar of 0.40 and 1.71 for predicting no change", "least_change_taken_as_resolved": "0.8 eV"}}, "failed": {"a barrier's change between two metals on one substrate": "an error of 0.44 eV, against a bar of 0.40 and 0.38 for predicting no change", "work of separation": "an error in a change of 1.04 J/m², against a bar of 0.45 and 0.54 for predicting no change"}}, "known_limit": "Against measurements of liquid metals on crystals with a gap, this method's works of separation did worse than predicting no change. They are those of ideal, clean faces, and can be many times the measured ones, above all on diamond, SiC and nitrides. Our DFT code often warns that a k-mesh, which is shifted off Γ, lacks the crystal's symmetry. For 107 bulk crystals with that warning, the HSE06 gaps were within 0.1 eV of VASP's. Its effect on the slabs is untested.", "warnings": ["Nothing tests how far the two crystals would react in time, or whether this interface could be grown. Other faces, endings or oxygen contents can give very different values."], "caution": "Some of these results are doubtful; see the notes after them.", "substrate": {"formula": "AgAlTe2", "space_group": "I-42d", "lattice_lengths_A": [6.338, 6.338, 12.03], "face": "(110)", "cells_in_the_ending": 1, "outer_planes_before_relaxing": "AgAlTe₂, AgAlTe₂ at 2.3 Å", "on_the_relaxed_bare_face": "each element's outermost atom lies at a depth of 0.0 Å for Te, 1.3 Å for Al and 1.3 Å for Ag", "hse06_gap_eV": 1.96, "r2scan_rvv10_gap_without_spin_orbit_coupling_eV": 1.71, "spin_orbit_coupling_included": true, "bare_ionisation_energy_eV": 5.51, "bare_electron_affinity_eV": 3.55}, "film": {"formula": "ThN", "space_group": "Fm-3m", "lattice_lengths_A": [5.16, 5.16, 5.16], "face": "(100)", "cells_in_the_ending": 1, "outer_planes_before_relaxing": "ThN, ThN at 2.6 Å", "on_the_relaxed_bare_face": "each element's outermost atom lies at a depth of 0.0 Å for N and 0.0 Å for Th", "note": "The lattice lengths are the unstrained crystal's, and the bare levels the strained film's.", "bare_work_function_eV": 2.4}, "fit": "8 cells of ThN(100) on 2 of AgAlTe₂(110), with [01-1] along [1-11], in 107.8 Å² and 152 atoms; the film is strained by +3.5% and −2.2% in the plane and −0.2% along its normal", "values": {"electron_barrier_eV": 0.56, "hole_barrier_eV": 1.4, "work_of_separation_J_per_m2": 1.23, "shortest_distance_across_A": 2.7, "interface_dipole_eV": -1.71}, "standard_errors": {}, "definitions": {"electron_barrier_eV": "The substrate's conduction edge less the Fermi level.", "hole_barrier_eV": "The Fermi level less the substrate's valence edge.", "work_of_separation_J_per_m2": "The energy to part the interface into two relaxed slabs, with the film still strained.", "shortest_distance_across_A": "The shortest distance between an atom of the substrate and one of the film.", "interface_dipole_eV": "How far joining raises the film's levels against the substrate's, from where a common vacuum level puts them."}, "search": ["the learned potential PET-MAD, with D3's dispersion, relaxed 32 placings, and has a work of separation of 1.07 J/m² for this one", "AgAlTe₂ ends, before relaxing and in one cell of its face, in AgAlTe₂, AgAlTe₂ at 2.3 Å", "ThN ends, before relaxing and in one cell of its face, in ThN, ThN at 2.6 Å"], "other_endings": [], "bonding": "shortest distance across 2.70 Å (N–Ag, the film's atom first); contacts within 1.17 times their covalent radii and 0.7 Å of both atoms' shortest: Th–Te 7.4 per nm² at 3.18–3.90 Å, Th–Al 3.7 per nm² at 3.21–3.50 Å, Th–Ag 1.9 per nm² at 3.33–3.48 Å", "structure": {"cell_A": [[7.501, 0.0, 0.0], [3.209, 14.375, 0.0], [0.0, 0.0, 44.8]], "symbols": "Te Ag Al Te Te Ag Al Te Te Ag Al Te Te Ag Al Te Te Ag Al Te Te Ag Al Te Te Ag Al Te Te Ag Al Te Te Ag Al Te Te Ag Al Te Te Ag Al Te Te Ag Al Te Te Ag Al Te Te Ag Al Te Te Ag Al Te Te Ag Al Te Te Ag Al Te Te Ag Al Te Th N Th N Th N Th N Th N Th N Th N Th N Th N Th N Th N Th N Th N Th N Th N Th N Th N Th N Th N Th N Th N Th N Th N Th N Th N Th N Th N Th N Th N Th N Th N Th N Th N Th N Th N Th N Th N Th N Th N Th N", "substrate_atoms": 72, "positions_from_the_learned_potential_A": [[7.7, 2.84, 6.73], [7.16, 0.5, 8.0], [2.14, 3.8, 7.99], [2.62, 6.29, 7.38], [3.98, 2.7, 9.47], [6.84, 3.46, 9.28], [3.73, 0.08, 9.56], [6.65, 6.29, 9.7], [2.86, 6.36, 11.69], [2.68, 3.59, 11.78], [0.0, 0.0, 11.78], [7.58, 2.62, 11.87], [6.51, 6.22, 13.93], [3.75, -0.0, 14.02], [6.43, 3.59, 14.02], [3.94, 2.77, 14.12], [7.69, 2.77, 16.17], [0.0, 0.0, 16.26], [2.68, 3.59, 16.26], [2.76, 6.22, 16.36], [3.83, 2.62, 18.41], [6.43, 3.59, 18.51], [3.75, -0.0, 18.51], [6.62, 6.36, 18.6], [2.87, 6.32, 20.6], [2.58, 3.57, 20.68], [3.24, 14.37, 20.78], [7.49, 2.62, 20.87], [6.23, 6.22, 23.05], [7.08, 14.3, 23.06], [6.13, 3.57, 22.88], [3.7, 2.7, 23.06], [7.38, 2.88, 25.09], [3.51, 14.36, 25.51], [2.56, 3.6, 25.29], [2.2, 6.39, 25.22], [5.56, 10.03, 6.73], [5.01, 7.69, 8.0], [7.5, 10.99, 7.99], [7.98, 13.48, 7.38], [9.33, 9.89, 9.47], [4.7, 10.65, 9.28], [9.09, 7.27, 9.56], [4.51, 13.48, 9.7], [8.22, 13.55, 11.69], [8.03, 10.78, 11.78], [5.36, 7.19, 11.78], [5.43, 9.81, 11.87], [4.36, 13.4, 13.93], [1.6, 7.19, 14.02], [4.28, 10.78, 14.02], [9.29, 9.96, 14.12], [5.54, 9.96, 16.17], [5.36, 7.19, 16.26], [8.03, 10.78, 16.26], [8.11, 13.4, 16.36], [9.18, 9.81, 18.41], [4.28, 10.78, 18.51], [9.11, 7.19, 18.51], [4.47, 13.55, 18.6], [8.26, 13.57, 20.66], [8.14, 10.82, 20.76], [5.34, 7.19, 20.74], [5.56, 9.8, 20.79], [4.43, 13.4, 22.99], [8.81, 7.16, 22.67], [4.4, 10.76, 22.9], [9.49, 9.84, 22.95], [5.87, 10.04, 25.04], [4.86, 7.26, 25.43], [8.66, 10.38, 25.41], [8.34, 13.14, 25.28], [6.13, 12.47, 38.07], [7.94, 14.27, 38.0], [7.94, 14.27, 35.56], [6.13, 12.48, 35.7], [6.13, 12.47, 33.07], [7.93, 14.27, 33.07], [7.87, 14.27, 30.58], [6.08, 12.51, 30.38], [6.15, 12.51, 27.84], [4.42, 0.16, 28.24], [9.88, 12.47, 38.07], [4.19, 14.27, 38.0], [4.19, 14.27, 35.56], [9.88, 12.48, 35.7], [9.88, 12.47, 33.07], [4.18, 14.27, 33.07], [4.13, 14.25, 30.55], [9.88, 12.45, 30.41], [9.93, 12.26, 27.92], [4.17, 14.23, 28.03], [6.53, 1.69, 38.07], [0.85, 3.49, 38.0], [0.84, 3.49, 35.56], [6.54, 1.69, 35.7], [6.53, 1.69, 33.07], [0.84, 3.49, 33.07], [0.85, 3.48, 30.6], [6.5, 1.67, 30.42], [6.36, 1.68, 27.98], [8.25, 3.52, 28.24], [2.78, 1.69, 38.07], [4.6, 3.49, 38.0], [4.59, 3.49, 35.56], [2.78, 1.69, 35.7], [2.78, 1.69, 33.07], [4.59, 3.49, 33.07], [4.62, 3.5, 30.6], [2.74, 1.71, 30.49], [2.64, 1.73, 28.01], [4.87, 3.56, 28.17], [6.4, 5.28, 38.07], [8.21, 7.08, 38.0], [8.21, 7.08, 35.56], [6.4, 5.29, 35.7], [6.4, 5.29, 33.07], [8.2, 7.08, 33.07], [8.27, 7.08, 30.58], [6.46, 5.31, 30.37], [6.59, 5.27, 27.91], [8.06, 7.25, 28.21], [2.65, 5.28, 38.07], [4.46, 7.08, 38.0], [4.46, 7.08, 35.56], [2.65, 5.29, 35.7], [2.65, 5.29, 33.07], [4.45, 7.08, 33.07], [4.5, 7.07, 30.57], [2.69, 5.27, 30.52], [2.9, 5.16, 28.05], [4.66, 7.07, 28.1], [6.26, 8.88, 38.07], [8.08, 10.68, 38.0], [8.07, 10.67, 35.56], [6.26, 8.88, 35.7], [6.26, 8.88, 33.07], [8.07, 10.68, 33.07], [8.08, 10.68, 30.58], [6.28, 8.9, 30.46], [6.34, 8.9, 27.99], [7.86, 10.87, 28.22], [2.51, 8.88, 38.07], [4.33, 10.68, 38.0], [4.32, 10.67, 35.56], [2.51, 8.88, 35.7], [2.51, 8.88, 33.07], [4.32, 10.68, 33.07], [4.31, 10.65, 30.56], [2.54, 8.86, 30.39], [2.59, 8.66, 27.86], [4.25, 10.78, 28.17]], "relaxed_positions_A": [[7.7, 2.84, 6.73], [7.16, 0.5, 8.0], [2.14, 3.8, 7.99], [2.62, 6.29, 7.38], [3.98, 2.7, 9.47], [6.84, 3.46, 9.28], [3.73, 0.08, 9.56], [6.65, 6.29, 9.7], [2.86, 6.36, 11.69], [2.68, 3.59, 11.78], [0.0, 0.0, 11.78], [7.58, 2.62, 11.87], [6.51, 6.22, 13.93], [3.75, 0.0, 14.02], [6.43, 3.59, 14.02], [3.94, 2.77, 14.12], [7.69, 2.77, 16.17], [0.0, 0.0, 16.26], [2.68, 3.59, 16.26], [2.76, 6.22, 16.36], [3.83, 2.62, 18.41], [6.43, 3.59, 18.51], [3.75, 0.0, 18.51], [6.62, 6.36, 18.6], [2.88, 6.31, 20.59], [2.61, 3.55, 20.7], [3.25, 14.38, 20.8], [7.5, 2.63, 20.87], [6.26, 6.22, 23.03], [7.07, 14.32, 23.11], [6.17, 3.56, 22.93], [3.71, 2.72, 23.08], [7.46, 2.89, 25.11], [3.43, 14.39, 25.51], [2.6, 3.7, 25.32], [2.25, 6.43, 25.23], [5.56, 10.03, 6.73], [5.01, 7.69, 8.0], [7.5, 10.99, 7.99], [7.98, 13.48, 7.38], [9.33, 9.89, 9.47], [4.7, 10.65, 9.28], [9.09, 7.27, 9.56], [4.51, 13.48, 9.7], [8.22, 13.55, 11.69], [8.03, 10.78, 11.78], [5.36, 7.19, 11.78], [5.43, 9.81, 11.87], [4.36, 13.4, 13.93], [1.6, 7.19, 14.02], [4.28, 10.78, 14.02], [9.29, 9.96, 14.12], [5.54, 9.96, 16.17], [5.36, 7.19, 16.26], [8.03, 10.78, 16.26], [8.11, 13.4, 16.36], [9.18, 9.81, 18.41], [4.28, 10.78, 18.51], [9.11, 7.19, 18.51], [4.47, 13.55, 18.6], [8.24, 13.61, 20.68], [8.1, 10.89, 20.72], [5.35, 7.19, 20.76], [5.56, 9.81, 20.78], [4.43, 13.4, 23.0], [8.85, 7.15, 22.68], [4.39, 10.75, 22.93], [9.46, 9.88, 22.87], [5.89, 10.07, 25.05], [4.77, 7.48, 25.27], [8.74, 10.41, 25.36], [8.32, 13.14, 25.31], [6.14, 12.46, 38.23], [7.95, 14.26, 38.15], [7.94, 14.26, 35.72], [6.14, 12.47, 35.86], [6.13, 12.47, 33.22], [7.94, 14.26, 33.22], [7.92, 14.24, 30.7], [6.11, 12.48, 30.42], [6.13, 12.48, 27.98], [4.53, 0.1, 28.37], [9.89, 12.46, 38.23], [4.2, 14.26, 38.15], [4.19, 14.26, 35.72], [9.89, 12.47, 35.86], [9.88, 12.47, 33.22], [4.19, 14.26, 33.22], [4.17, 14.26, 30.66], [9.9, 12.45, 30.46], [9.91, 12.34, 28.04], [4.28, 14.17, 28.06], [6.54, 1.68, 38.23], [0.85, 3.48, 38.15], [0.85, 3.48, 35.72], [6.54, 1.69, 35.86], [6.54, 1.69, 33.22], [0.85, 3.48, 33.22], [0.86, 3.46, 30.72], [6.51, 1.68, 30.51], [6.46, 1.7, 28.09], [8.28, 3.51, 28.36], [2.79, 1.68, 38.23], [4.6, 3.48, 38.15], [4.6, 3.48, 35.72], [2.79, 1.69, 35.86], [2.79, 1.69, 33.22], [4.6, 3.48, 33.22], [4.6, 3.49, 30.72], [2.78, 1.67, 30.5], [2.77, 1.72, 28.06], [4.8, 3.43, 28.32], [6.41, 5.28, 38.23], [8.22, 7.08, 38.15], [8.21, 7.07, 35.72], [6.41, 5.28, 35.86], [6.4, 5.28, 33.22], [8.21, 7.08, 33.22], [8.24, 7.08, 30.71], [6.43, 5.28, 30.46], [6.49, 5.27, 28.04], [8.09, 7.13, 28.34], [2.66, 5.28, 38.23], [4.47, 7.08, 38.15], [4.46, 7.07, 35.72], [2.66, 5.28, 35.86], [2.65, 5.28, 33.22], [4.46, 7.08, 33.22], [4.48, 7.07, 30.68], [2.66, 5.28, 30.56], [2.74, 5.23, 28.14], [4.69, 7.01, 28.19], [6.27, 8.87, 38.23], [8.08, 10.67, 38.15], [8.08, 10.67, 35.72], [6.27, 8.87, 35.86], [6.27, 8.87, 33.22], [8.08, 10.67, 33.22], [8.08, 10.67, 30.7], [6.28, 8.87, 30.49], [6.29, 8.88, 28.08], [8.0, 10.68, 28.35], [2.52, 8.87, 38.23], [4.33, 10.67, 38.15], [4.33, 10.67, 35.72], [2.52, 8.87, 35.86], [2.52, 8.87, 33.22], [4.32, 10.67, 33.22], [4.33, 10.66, 30.69], [2.52, 8.88, 30.45], [2.51, 8.81, 28.0], [4.28, 10.74, 28.31]], "largest_force_eV_per_A": 0.231}, "notes_on_the_results": {"warnings": ["Relaxation hadn't settled in the joined cell (0.23 eV/Å)."]}, "run_times": ["structure search with the learned potential PET-MAD and D3 (152 atoms): 195 s on 16 vCPUs (Intel Xeon).", "r²SCAN+rVV10 potentials and edges of a bulk crystal in our DFT code (8 atoms): 5 s on 16 vCPUs (AMD EPYC).", "HSE06 band edges of a bulk crystal in our DFT code (8 atoms): 17 s on 16 vCPUs (AMD EPYC).", "r²SCAN+rVV10 relaxation of a slab in our DFT code, 4 runs (80 to 152 atoms): 498 to 6,189 s each on 16 vCPUs (Intel Xeon).", "r²SCAN+rVV10 single point of a slab in our DFT code, 2 runs (80 to 152 atoms): 248 to 1,872 s each on 16 vCPUs (Intel Xeon).", "r²SCAN+rVV10 relaxation of a slab in our DFT code (72 atoms): 135 s on 16 vCPUs (Intel Xeon).", "r²SCAN+rVV10 single point of a slab in our DFT code (72 atoms): 68 s on 16 vCPUs (Intel Xeon)."]}